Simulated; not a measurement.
{"series": "Adsorption of N2 on fluorinated crystalline oxides", "what_changes": "the oxide", "about": "These values are gathered from the members' own records, and the series may have further members that aren't given here. A pair of members is compared in the methods that have both. The methods disagree on it if two put it in opposite orders, each by more than any stated margin, and it's otherwise too close to tell if one is within that margin. Signs are counted likewise. A percentage is null where the mean size is within the margin. Agreement between methods doesn't show that they're right.", "quantities": [{"quantity": "adsorption energy, in eV", "methods_and_checks": ["Plane-wave PAW DFT, with one adsorbate in a periodic slab's cell. A learned potential proposed the poses, r²SCAN+rVV10 relaxed the best, and the other functionals took its lowest structure, which they relaxed again on metals and left as it was elsewhere, so another form may be lower in them. Each value is for the lowest structure found in which the adsorbate stays whole, counted from the clean slab and the free adsorbate, and is negative for binding. A member that reacted in every start, or in effect in its lowest structure, is missing. Reactions weren't searched for and no barrier was calculated, so a member with no remark on a lower product may be only metastable too. Members can also differ in their cell, as each one's coverage shows, and unlike surfaces in their slab's thickness and in how fully they're ended."], "members": [{"member": "fluorinated α-Al₂O₃(0001), with 15.3 bridging F per nm²", "note": "0.7 per nm²; no bond to the surface; its class is unchecked against measurements", "r²SCAN+rVV10": -0.1, "rev-vdW-DF2": -0.09, "RPBE-D3": -0.11, "HSE06-D3": -0.13, "ωB97M-V": -0.11}, {"member": "α-cristobalite SiO₂(101) with 4.9 F per nm²", "note": "0.6 per nm²; no bond to the surface; its class is unchecked against measurements", "r²SCAN+rVV10": -0.14, "rev-vdW-DF2": -0.12, "RPBE-D3": -0.14, "HSE06-D3": -0.15, "ωB97M-V": -0.14}, {"member": "fluorinated anatase TiO₂(101), with 5.2 terminal F and 5.2 bridging F per nm²", "note": "0.9 per nm²; no bond to the surface; its class is unchecked against measurements", "r²SCAN+rVV10": -0.13, "rev-vdW-DF2": -0.1, "RPBE-D3": -0.13, "HSE06-D3": -0.15, "ωB97M-V": -0.14}, {"member": "fluorinated wurtzite ZnO(10-10), with 11.9 F per nm²", "note": "0.7 per nm²; no bond to the surface; counted from a metastable form of the clean slab; its class is unchecked against measurements", "r²SCAN+rVV10": -0.2, "rev-vdW-DF2": -0.12, "RPBE-D3": -0.11, "HSE06-D3": -0.17, "ωB97M-V": -0.18}, {"member": "fluorinated β-Ga₂O₃(010), with 2.9 terminal F and 8.7 bridging F per nm²", "note": "0.7 per nm²; N bonded to the surface's Ga at 2.26 Å; counted from a metastable form of the clean slab; its class is unchecked against measurements", "r²SCAN+rVV10": -0.43, "rev-vdW-DF2": -0.3, "RPBE-D3": -0.18, "HSE06-D3": -0.34, "ωB97M-V": -0.37}, {"member": "fluorinated bixbyite Y₂O₃(111), with 3.1 bridging F per nm²", "note": "0.5 per nm²; N bonded to the surface's Y at 2.73 Å; its class is unchecked against measurements", "r²SCAN+rVV10": -0.3, "rev-vdW-DF2": -0.27, "RPBE-D3": -0.24, "HSE06-D3": -0.33, "ωB97M-V": -0.29}, {"member": "fluorinated monoclinic ZrO₂(-111), with 18.0 F per nm²", "note": "0.8 per nm²; N partly bonded to the surface's Zr at 2.91 Å; counted from a metastable form of the clean slab; its class is unchecked against measurements", "r²SCAN+rVV10": -0.23, "rev-vdW-DF2": -0.15, "RPBE-D3": -0.06, "HSE06-D3": -0.22, "ωB97M-V": -0.24}, {"member": "fluorinated bixbyite In₂O₃(111), with 3.4 bridging F per nm²", "note": "0.6 per nm²; N partly bonded to the surface's In at 2.71 Å; its class is unchecked against measurements", "r²SCAN+rVV10": -0.27, "rev-vdW-DF2": -0.19, "RPBE-D3": -0.15, "HSE06-D3": -0.26, "ωB97M-V": -0.26}, {"member": "fluorinated rutile SnO₂(110), with 4.7 terminal F and 4.7 bridging F per nm²", "note": "0.8 per nm²; no bond to the surface; its class is unchecked against measurements", "r²SCAN+rVV10": -0.17, "rev-vdW-DF2": -0.13, "RPBE-D3": -0.12, "HSE06-D3": -0.17, "ωB97M-V": -0.17}, {"member": "fluorinated monoclinic HfO₂(-111), with 18.3 F per nm²", "note": "0.8 per nm²; N partly bonded to the surface's Hf at 2.93 Å; counted from a metastable form of the clean slab; its class is unchecked against measurements", "r²SCAN+rVV10": -0.22, "rev-vdW-DF2": -0.13, "RPBE-D3": -0.05, "HSE06-D3": -0.21, "ωB97M-V": -0.23}], "agreement": {"margin": 0.05, "all methods": {"on_each_member's_sign": {"agree": 9, "disagree": 0, "too_close_to_tell": 1}, "on_each_pair's_order": {"agree": 11, "disagree": 8, "too_close_to_tell": 26}}, "rev-vdW-DF2 against r²SCAN+rVV10": {"on_each_member's_sign": {"agree": 10, "disagree": 0}, "on_each_pair's_order": {"agree": 21, "disagree": 0, "too_close_to_tell": 24}, "mean_difference": 0.059, "mean_absolute_difference_as_percent_of_the_mean_size": 26.9, "mean_absolute_difference_in_changes_between_members_as_percent_of_their_mean_size": 40.1}, "RPBE-D3 against r²SCAN+rVV10": {"on_each_member's_sign": {"agree": 9, "disagree": 0, "too_close_to_tell": 1}, "on_each_pair's_order": {"agree": 12, "disagree": 7, "too_close_to_tell": 26}, "mean_difference": 0.09, "mean_absolute_difference_as_percent_of_the_mean_size": 42.0, "mean_absolute_difference_in_changes_between_members_as_percent_of_their_mean_size": 92.2}, "HSE06-D3 against r²SCAN+rVV10": {"on_each_member's_sign": {"agree": 10, "disagree": 0}, "on_each_pair's_order": {"agree": 26, "disagree": 0, "too_close_to_tell": 19}, "mean_difference": 0.006, "mean_absolute_difference_as_percent_of_the_mean_size": 11.0, "mean_absolute_difference_in_changes_between_members_as_percent_of_their_mean_size": 34.3}, "ωB97M-V against r²SCAN+rVV10": {"on_each_member's_sign": {"agree": 10, "disagree": 0}, "on_each_pair's_order": {"agree": 29, "disagree": 0, "too_close_to_tell": 16}, "mean_difference": 0.006, "mean_absolute_difference_as_percent_of_the_mean_size": 6.4, "mean_absolute_difference_in_changes_between_members_as_percent_of_their_mean_size": 20.0}}}]}